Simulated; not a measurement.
{"material": "C2/m Ta₂Te₃(20-1) on Fm-3m PbTe(100)", "family": "metals on semiconductors and insulators", "design": {"substrate": "PbTe", "film": "Ta2Te3", "fit": 1}, "method": "One abrupt interface between two stoichiometric slabs in vacuum, at 0 K, with the film strained to the substrate. Indices are on the axes of each space group's standard setting. Each crystal was relaxed beforehand in r²SCAN+rVV10 in VASP. The learned potential PET-MAD ranked its faces and endings, and with D3 chose the arrangement, and but for magnetic metals and some other magnets set the film's thinning and inner displacements and each slab's far face, which DFT holds as they are. r²SCAN+rVV10 in our DFT code (PAW, 480 eV, dipole correction) relaxed up to 6 Å on each side of the interface, and the same atoms of each slab alone, for up to three pairs of endings. The values are those of the pair with the highest work of separation less the cost of its two cuts, which is the potential's less what the bare slabs gain in DFT. Band edges are those of the unstrained bulk crystals in HSE06, plus any spin–orbit shift, lined up by the atoms' potentials in each slab's middle, and followed to the interface along any field there. The spin–orbit shifts of PbTe are HSE06's own, on that build. They're how far the whole zone's edges move, against the mean potential, when the coupling is turned on.", "check_against_measurements": {"summary": "The barriers were compared with published measurements on 249 pairs, whatever face was measured and with a pair's two barriers related by its measured gap, and were 0.45 eV off for electrons and 0.53 for holes (root mean square), with the largest misses on wide gaps. Their differences between two substrates under one metal beat predicting none, though for electrons only narrowly without the gaps of over 5 eV, but those between two metals on one substrate didn't: they were 0.44 eV off against 0.38, though 70% of those measured at 0.2 eV or more had the right sign. The works were compared with those of 62 pairs, mostly from liquid drops on ceramics or glass and then raised by 28% (the median by which the solid metals' calculated surface energies exceed their liquids' measured surface tensions), and were 0.76 J/m² too high on average, most of all on nitrides, SiC and diamond, and their differences were worse than predicting none (1.04 against 0.54 J/m²). The dipole is unchecked. Where two metals' barriers were calculated to differ by 0.65 eV or more, the measured difference was typically a third of that, so a ranking of metals is the calculation's, and may not hold in real contacts. The 25 electron barriers that were calculated at 0.6 eV or less, with 1.5 eV or more for holes, were 0.5 eV too low on average. About a fifth of the library was added after this comparison: most of its magnets, ordered alloys and semimetals, every crystal of over 24 atoms, and those with Pr, Nd or a noble gas. Eleven electron barriers with those metals, seven of them Cr's, were then 0.77 eV off, or 0.43 without Cr on BN, which was 2.2 eV too low. Three more were stopped unfinished.", "properties": {"electron barrier": {"bar": "missed, with an error in a change of substrate of 0.63 eV, against a bar of 0.40 and 1.31 for predicting no change", "least_change_taken_as_resolved": "0.65 eV"}, "hole barrier": {"bar": "missed, with an error in a change of substrate of 0.80 eV, against a bar of 0.40 and 1.71 for predicting no change", "least_change_taken_as_resolved": "0.8 eV"}}, "failed": {"a barrier's change between two metals on one substrate": "an error of 0.44 eV, against a bar of 0.40 and 0.38 for predicting no change", "work of separation": "an error in a change of 1.04 J/m², against a bar of 0.45 and 0.54 for predicting no change"}}, "known_limit": "Against measurements of liquid metals on crystals with a gap, this method's works of separation did worse than predicting no change. They are those of ideal, clean faces, and can be many times the measured ones, above all on diamond, SiC and nitrides. Our DFT code often warns that a k-mesh, which is shifted off Γ, lacks the crystal's symmetry. For 107 bulk crystals with that warning, the HSE06 gaps were within 0.1 eV of VASP's. Its effect on the slabs is untested.", "warnings": ["Nothing tests how far the two crystals would react in time, or whether this interface could be grown. Other faces, endings or oxygen contents can give very different values."], "caution": "Some of these results are doubtful; see the notes after them.", "substrate": {"formula": "PbTe", "space_group": "Fm-3m", "lattice_lengths_A": [6.508, 6.508, 6.508], "face": "(100)", "cells_in_the_ending": 1, "outer_planes_before_relaxing": "PbTe, PbTe at 3.3 Å", "on_the_relaxed_bare_face": "each element's outermost atom lies at a depth of 0.0 Å for Te and 0.2 Å for Pb", "hse06_gap_eV": 0.2, "r2scan_rvv10_gap_without_spin_orbit_coupling_eV": 1.03, "spin_orbit_coupling_included": true, "bare_ionisation_energy_eV": 4.7, "bare_electron_affinity_eV": 4.5}, "film": {"formula": "Ta2Te3", "space_group": "C2/m", "lattice_lengths_A": [14.65, 3.519, 12.299], "face": "(20-1)", "cells_in_the_ending": 1, "outer_planes_before_relaxing": "Te, Te₂ at 0.8 Å, Ta at 1.9 Å, Ta at 2.3 Å", "on_the_relaxed_bare_face": "each element's outermost atom lies at a depth of 0.0 Å for Te and 1.9 Å for Ta", "note": "The lattice lengths are the unstrained crystal's, and the bare levels the strained film's.", "bare_work_function_eV": 4.88}, "fit": "4 cells of Ta₂Te₃(20-1) on 7 of PbTe(100), with [1-12] along [01-3], in 148.2 Å² and 178 atoms; the film is strained by +4.0% and −1.5% in the plane and −1.3% along its normal", "values": {"electron_barrier_eV": 0.15, "hole_barrier_eV": 0.05, "work_of_separation_J_per_m2": 0.35, "shortest_distance_across_A": 3.56, "interface_dipole_eV": 0.23}, "standard_errors": {"electron_barrier_eV": 0.2, "hole_barrier_eV": 0.2, "interface_dipole_eV": 0.2}, "definitions": {"electron_barrier_eV": "The substrate's conduction edge less the Fermi level.", "hole_barrier_eV": "The Fermi level less the substrate's valence edge.", "work_of_separation_J_per_m2": "The energy to part the interface into two relaxed slabs, with the film still strained.", "shortest_distance_across_A": "The shortest distance between an atom of the substrate and one of the film.", "interface_dipole_eV": "How far joining raises the film's levels against the substrate's, from where a common vacuum level puts them.", "standard_errors": "Rough allowances for tied endings, a field in a slab, charge in r²SCAN's bands or a semimetal's gap on the k-mesh. They aren't statistical, and leave out the method's own error."}, "search": ["the learned potential PET-MAD, with D3's dispersion, relaxed 32 placings, and has a work of separation of 0.42 J/m² for this one", "PbTe ends, before relaxing and in one cell of its face, in PbTe, PbTe at 3.3 Å", "Ta₂Te₃ ends, before relaxing and in one cell of its face, in Te, Te₂ at 0.8 Å, Ta at 1.9 Å, Ta at 2.3 Å"], "other_endings": [], "bonding": "shortest distance across 3.56 Å (Te–Pb, the film's atom first); contacts within 1.17 times their covalent radii and 0.7 Å of both atoms' shortest: none", "structure": {"cell_A": [[4.602, 9.203, 0.0], [-13.805, 4.602, 0.0], [0.0, 0.0, 48.0]], "symbols": "Pb Te Pb Te Pb Te Pb Te Pb Te Pb Te Pb Te Pb Te Pb Te Pb Te Pb Te Pb Te Pb Te Pb Te Pb Te Pb Te Pb Te Pb Te Pb Te Pb Te Pb Te Pb Te Pb Te Pb Te Pb Te Pb Te Pb Te Pb Te Pb Te Pb Te Pb Te Pb Te Pb Te Pb Te Pb Te Pb Te Pb Te Pb Te Pb Te Pb Te Pb Te Pb Te Pb Te Pb Te Pb Te Pb Te Pb Te Pb Te Pb Te Te Te Te Ta Ta Ta Ta Te Te Te Te Te Te Ta Ta Ta Ta Te Te Te Te Te Te Ta Ta Ta Ta Te Te Te Te Te Te Ta Ta Ta Ta Te Te Te Te Te Te Ta Ta Ta Ta Te Te Te Te Te Te Ta Ta Ta Ta Te Te Te Te Te Te Ta Ta Ta Ta Te Te Te Te Te Te Ta Ta Ta Ta Te Te Te", "substrate_atoms": 98, "positions_from_the_learned_potential_A": [[-9.21, 4.61, 6.92], [-6.91, 6.9, 6.77], [-6.9, 6.9, 9.9], [-9.2, 4.6, 10.0], [-9.2, 4.6, 13.29], [-6.9, 6.9, 13.29], [-6.9, 6.9, 16.54], [-9.2, 4.6, 16.54], [-9.2, 4.6, 19.8], [-6.9, 6.9, 19.8], [-6.9, 6.89, 23.19], [-9.21, 4.58, 23.07], [-9.21, 4.62, 26.29], [-6.89, 6.88, 26.26], [-9.21, 9.21, 6.92], [-6.91, 11.51, 6.77], [-6.9, 11.5, 9.9], [-9.2, 9.2, 10.0], [-9.2, 9.2, 13.29], [-6.9, 11.5, 13.29], [-6.9, 11.5, 16.54], [-9.2, 9.2, 16.54], [-9.2, 9.2, 19.8], [-6.9, 11.5, 19.8], [-6.9, 11.5, 23.19], [-9.2, 9.19, 23.15], [-9.21, 9.23, 26.31], [-6.91, 11.52, 26.25], [-4.61, 4.61, 6.92], [-2.31, 6.9, 6.77], [-2.3, 6.9, 9.9], [-4.6, 4.6, 10.0], [-4.6, 4.6, 13.29], [-2.3, 6.9, 13.29], [-2.3, 6.9, 16.54], [-4.6, 4.6, 16.54], [-4.6, 4.6, 19.8], [-2.3, 6.9, 19.8], [-2.32, 6.9, 23.23], [-4.61, 4.57, 23.08], [-4.63, 4.59, 26.24], [-2.33, 6.87, 26.3], [-4.61, 9.21, 6.92], [-6.91, 2.3, 6.77], [-6.9, 2.3, 9.9], [-4.6, 9.2, 10.0], [-4.6, 9.2, 13.29], [-2.3, 11.5, 13.29], [-6.9, 2.3, 16.54], [-4.6, 9.2, 16.54], [-4.6, 9.2, 19.8], [-6.9, 2.3, 19.8], [-2.31, 11.46, 23.15], [-4.62, 9.19, 23.18], [-4.64, 9.26, 26.4], [-2.3, 11.47, 26.19], [-0.01, 0.01, 6.92], [-11.51, 6.9, 6.77], [-11.5, 6.9, 9.9], [-9.2, 13.8, 10.0], [0.0, 0.0, 13.29], [-11.5, 6.9, 13.29], [-11.5, 6.9, 16.54], [0.0, 0.0, 16.54], [0.0, 0.0, 19.8], [-11.5, 6.9, 19.8], [-11.52, 6.89, 23.11], [-9.21, 13.78, 23.11], [-0.02, 0.05, 26.37], [-11.51, 6.93, 26.12], [-0.01, 4.61, 6.92], [2.3, 6.9, 6.77], [2.3, 6.9, 9.9], [-0.0, 4.6, 10.0], [-0.0, 4.6, 13.29], [2.3, 6.9, 13.29], [2.3, 6.9, 16.54], [-0.0, 4.6, 16.54], [-0.0, 4.6, 19.8], [2.3, 6.9, 19.8], [2.3, 6.89, 23.22], [-0.02, 4.59, 23.14], [-0.02, 4.61, 26.29], [2.31, 6.88, 26.29], [-0.01, 9.21, 6.92], [-2.31, 2.3, 6.77], [-2.3, 2.3, 9.9], [-0.0, 9.2, 10.0], [-0.0, 9.2, 13.29], [-2.3, 2.3, 13.29], [-2.3, 2.3, 16.54], [-0.0, 9.2, 16.54], [-0.0, 9.2, 19.8], [-2.3, 2.3, 19.8], [-2.3, 2.25, 23.09], [-0.01, 9.16, 23.17], [-0.02, 9.21, 26.41], [-2.3, 2.25, 26.08], [-6.12, 7.72, 41.23], [-6.93, 11.44, 40.49], [-8.85, 4.91, 40.45], [-8.14, 7.41, 39.3], [-5.71, 9.28, 38.98], [-4.84, 12.06, 38.62], [-7.0, 4.73, 38.34], [-6.29, 7.21, 37.19], [-7.07, 11.05, 37.1], [-9.01, 4.45, 36.4], [-7.75, 8.67, 33.99], [-5.08, 11.34, 33.3], [-7.03, 4.74, 33.26], [-6.31, 7.25, 32.06], [-7.22, 10.21, 31.77], [-7.5, 2.64, 31.45], [-8.64, 5.75, 31.2], [-7.92, 8.2, 29.93], [-5.19, 10.93, 29.89], [-7.19, 4.31, 29.27], [-9.57, 8.87, 41.23], [3.42, 7.99, 40.49], [-12.3, 6.06, 40.45], [-11.59, 8.56, 39.3], [-9.16, 10.43, 38.98], [-8.29, 13.21, 38.62], [-10.45, 5.88, 38.34], [-9.74, 8.36, 37.19], [3.28, 7.6, 37.1], [-12.46, 5.61, 36.4], [2.61, 5.22, 33.99], [-8.58, 12.34, 33.33], [-10.49, 5.91, 33.27], [-9.75, 8.39, 32.06], [2.92, 6.86, 31.77], [-11.17, 3.86, 31.47], [-12.04, 6.88, 31.16], [-11.34, 9.36, 29.94], [-8.71, 11.97, 29.9], [-10.62, 5.39, 29.26], [0.78, 5.42, 41.23], [-0.03, 9.14, 40.49], [-1.95, 2.61, 40.45], [-1.24, 5.11, 39.3], [1.19, 6.98, 38.98], [2.06, 9.76, 38.62], [-0.09, 2.43, 38.34], [0.61, 4.91, 37.19], [-0.17, 8.75, 37.1], [-2.11, 2.15, 36.4], [-0.84, 6.37, 33.99], [1.83, 9.05, 33.3], [-0.12, 2.45, 33.22], [0.59, 4.94, 32.06], [-0.31, 7.92, 31.77], [-0.6, 0.34, 31.44], [-1.73, 3.44, 31.13], [-0.97, 5.89, 29.92], [1.68, 8.69, 29.88], [-0.23, 1.98, 29.22], [-2.67, 6.57, 41.23], [-3.48, 10.29, 40.49], [-5.4, 3.76, 40.45], [-4.69, 6.26, 39.3], [-2.26, 8.13, 38.98], [-1.39, 10.91, 38.62], [-3.55, 3.58, 38.34], [-2.84, 6.06, 37.19], [-3.62, 9.9, 37.1], [-5.56, 3.3, 36.4], [-4.3, 7.52, 33.99], [-1.67, 10.04, 33.33], [-3.56, 3.62, 33.24], [-2.83, 6.09, 32.03], [-3.97, 9.15, 31.78], [-4.27, 1.58, 31.44], [-5.17, 4.6, 31.17], [-4.46, 7.07, 29.94], [-1.79, 9.65, 29.9], [-3.75, 3.17, 29.23]], "relaxed_positions_A": [[-9.21, 4.61, 6.92], [-6.91, 6.9, 6.77], [-6.9, 6.9, 9.9], [-9.2, 4.6, 10.0], [-9.2, 4.6, 13.29], [-6.9, 6.9, 13.29], [-6.9, 6.9, 16.54], [-9.2, 4.6, 16.54], [-9.2, 4.6, 19.8], [-6.9, 6.9, 19.8], [-6.89, 6.9, 23.17], [-9.19, 4.59, 23.08], [-9.2, 4.6, 26.17], [-6.88, 6.9, 26.3], [-9.21, 9.21, 6.92], [-6.91, 11.51, 6.77], [-6.9, 11.5, 9.9], [-9.2, 9.2, 10.0], [-9.2, 9.2, 13.29], [-6.9, 11.5, 13.29], [-6.9, 11.5, 16.54], [-9.2, 9.2, 16.54], [-9.2, 9.2, 19.8], [-6.9, 11.5, 19.8], [-6.89, 11.5, 23.17], [-9.18, 9.2, 23.11], [-9.19, 9.22, 26.21], [-6.88, 11.5, 26.28], [-4.61, 4.61, 6.92], [-2.31, 6.9, 6.77], [-2.3, 6.9, 9.9], [-4.6, 4.6, 10.0], [-4.6, 4.6, 13.29], [-2.3, 6.9, 13.29], [-2.3, 6.9, 16.54], [-4.6, 4.6, 16.54], [-4.6, 4.6, 19.8], [-2.3, 6.9, 19.8], [-2.3, 6.9, 23.19], [-4.59, 4.58, 23.07], [-4.61, 4.61, 26.16], [-2.31, 6.88, 26.34], [-4.61, 9.21, 6.92], [-6.91, 2.3, 6.77], [-6.9, 2.3, 9.9], [-4.6, 9.2, 10.0], [-4.6, 9.2, 13.29], [-2.3, 11.5, 13.29], [-6.9, 2.3, 16.54], [-4.6, 9.2, 16.54], [-4.6, 9.2, 19.8], [-6.9, 2.3, 19.8], [-2.29, 11.49, 23.13], [-4.59, 9.19, 23.13], [-4.6, 9.22, 26.24], [-2.28, 11.47, 26.22], [-0.01, 0.01, 6.92], [-11.51, 6.9, 6.77], [-11.5, 6.9, 9.9], [-9.2, 13.8, 10.0], [0.0, 0.0, 13.29], [-11.5, 6.9, 13.29], [-11.5, 6.9, 16.54], [0.0, 0.0, 16.54], [0.0, 0.0, 19.8], [-11.5, 6.9, 19.8], [-11.5, 6.89, 23.1], [-9.19, 13.79, 23.11], [0.01, -0.02, 26.22], [-11.49, 6.94, 26.16], [-0.01, 4.61, 6.92], [2.3, 6.9, 6.77], [2.3, 6.9, 9.9], [-0.0, 4.6, 10.0], [0.0, 4.6, 13.29], [2.3, 6.9, 13.29], [2.3, 6.9, 16.54], [0.0, 4.6, 16.54], [0.0, 4.6, 19.8], [2.3, 6.9, 19.8], [2.31, 6.9, 23.19], [0.0, 4.6, 23.11], [-0.0, 4.58, 26.2], [2.32, 6.88, 26.32], [-0.01, 9.21, 6.92], [-2.31, 2.3, 6.77], [-2.3, 2.3, 9.9], [-0.0, 9.2, 10.0], [0.0, 9.2, 13.29], [-2.3, 2.3, 13.29], [-2.3, 2.3, 16.54], [0.0, 9.2, 16.54], [0.0, 9.2, 19.8], [-2.3, 2.3, 19.8], [-2.29, 2.27, 23.07], [0.01, 9.18, 23.14], [-0.0, 9.18, 26.25], [-2.29, 2.25, 26.13], [-6.15, 7.75, 41.32], [-6.96, 11.47, 40.59], [-8.88, 4.94, 40.55], [-8.17, 7.44, 39.4], [-5.74, 9.31, 39.07], [-4.87, 12.09, 38.71], [-7.03, 4.76, 38.44], [-6.32, 7.24, 37.29], [-7.1, 11.08, 37.19], [-9.04, 4.48, 36.5], [-7.78, 8.7, 34.09], [-5.11, 11.3, 33.41], [-7.02, 4.78, 33.35], [-6.33, 7.31, 32.14], [-7.27, 10.23, 31.86], [-7.59, 2.72, 31.56], [-8.65, 5.72, 31.28], [-7.95, 8.23, 30.03], [-5.22, 10.94, 30.0], [-7.21, 4.31, 29.33], [-9.6, 8.9, 41.32], [3.39, 8.02, 40.59], [-12.33, 6.09, 40.55], [-11.62, 8.59, 39.4], [-9.19, 10.46, 39.07], [-8.32, 13.24, 38.71], [-10.48, 5.91, 38.44], [-9.77, 8.39, 37.29], [3.25, 7.63, 37.19], [-12.49, 5.63, 36.5], [2.58, 5.25, 34.09], [-8.59, 12.39, 33.41], [-10.48, 5.93, 33.36], [-9.77, 8.44, 32.15], [2.97, 6.82, 31.85], [-11.13, 3.89, 31.57], [-12.06, 6.84, 31.25], [-11.38, 9.38, 30.04], [-8.71, 12.04, 30.0], [-10.62, 5.4, 29.33], [0.75, 5.45, 41.32], [-0.06, 9.17, 40.59], [-1.98, 2.64, 40.55], [-1.27, 5.13, 39.4], [1.16, 7.01, 39.07], [2.03, 9.79, 38.71], [-0.13, 2.46, 38.44], [0.58, 4.94, 37.29], [-0.2, 8.78, 37.19], [-2.14, 2.18, 36.5], [-0.87, 6.4, 34.09], [1.8, 9.01, 33.39], [-0.13, 2.48, 33.31], [0.58, 5.0, 32.15], [-0.36, 7.94, 31.85], [-0.69, 0.41, 31.54], [-1.74, 3.41, 31.2], [-1.02, 5.93, 30.03], [1.67, 8.66, 29.98], [-0.25, 1.99, 29.3], [-2.7, 6.6, 41.32], [-3.51, 10.32, 40.59], [-5.43, 3.79, 40.55], [-4.72, 6.29, 39.4], [-2.29, 8.16, 39.07], [-1.42, 10.94, 38.71], [-3.58, 3.61, 38.44], [-2.87, 6.09, 37.29], [-3.65, 9.93, 37.19], [-5.59, 3.33, 36.5], [-4.33, 7.55, 34.09], [-1.67, 10.09, 33.41], [-3.56, 3.64, 33.31], [-2.86, 6.15, 32.13], [-3.92, 9.12, 31.86], [-4.24, 1.6, 31.54], [-5.21, 4.56, 31.25], [-4.49, 7.09, 30.03], [-1.8, 9.73, 30.0], [-3.76, 3.15, 29.31]], "largest_force_eV_per_A": 0.077}, "notes_on_the_results": {"warnings": ["Spin–orbit coupling may close or invert PbTe's gap, so its edges may be out by a few tenths of an eV.", "The Fermi level has reached r²SCAN's own valence band, whose carriers hold it back, so the barriers are less sure. The edges are read just behind the relaxed atoms.", "The comparison with measurements had no search of the whole zone, and took every spin–orbit shift from r²SCAN, so it doesn't test how the edges of PbTe are found here."]}, "run_times": ["structure search with the learned potential PET-MAD and D3 (178 atoms): 174 s on 16 vCPUs (AMD EPYC).", "r²SCAN+rVV10 potentials and edges of a bulk crystal in our DFT code (2 atoms): 8 s on 16 vCPUs (Intel Xeon).", "HSE06 band edges of a bulk crystal in our DFT code (2 atoms): 7 s on 16 vCPUs (AMD EPYC).", "r²SCAN+rVV10 relaxation of a slab in our DFT code, 3 runs (80 to 178 atoms): 76 to 1,731 s each on 16 vCPUs (AMD EPYC, Intel Xeon).", "r²SCAN+rVV10 single point of a slab in our DFT code (178 atoms): 206 s on 60 vCPUs (AMD EPYC).", "r²SCAN+rVV10 single point of a slab in our DFT code, 2 runs (80 to 98 atoms): 64 to 84 s each on 16 vCPUs (AMD EPYC).", "HSE06 band edges of PbTe, at listed points and over the zone, in our DFT code (2 atoms): 8 s on 16 vCPUs (AMD EPYC).", "HSE06 band edges of PbTe over the zone, without and with spin–orbit coupling, each started from r²SCAN, in our DFT code (2 atoms): 23 s on 16 vCPUs (Intel Xeon)."]}